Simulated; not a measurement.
{"material": "P4₂/mnm TiO₂(100) on P-3m1 GeSb₄Te₇(0001)", "family": "junctions of semiconductors and insulators", "design": {"substrate": "GeSb4Te7", "film": "TiO2", "fit": 1}, "method": "Our DFT code. r²SCAN+rVV10 with PAW at 480 eV and a dipole correction, on two stoichiometric slabs that meet at one interface, in vacuum. A metal's slab is about 12 Å thick, and another's about 18 to 22 Å, or less in the densest crystals. The learned potential PET-MAD, with D3, thins the strained film, relaxes each slab's far face, and searches the placings of a few stored endings. It moves a magnetic metal, and some other magnets, only as a whole, and those thin as a usual metal does. For up to three pairs of endings, DFT then relaxes up to 6 Å on each side of the interface, with the rest of the film rigid, and the same atoms of each slab alone. The values are those of the pair with the highest work of separation less the cost of its two cuts, which is the potential's less what the bare slabs gain in DFT. Band edges are the unstrained bulk crystals' in HSE06, plus spin–orbit shifts from r²SCAN in VASP where an element is as heavy as Cu (in a magnet, only with Se, Br, Te or I). They are lined up by the atoms' potentials in each slab's middle, and followed to the interface along any field there. Where a metal's carriers enter r²SCAN's own bands, they are read just behind the relaxed atoms. The crystals were relaxed once beforehand in VASP's r²SCAN+rVV10, and PET-MAD ranked their faces.", "check_against_measurements": {"summary": "The valence offsets were compared with published measurements on 103 pairs, whatever face was measured, and the conduction offsets on 40, many of them derived from measured gaps. They were 0.91 and 0.93 eV off (root mean square). Half of the valence offsets were within 0.38 eV, but 19 missed by over 1 eV, and the worst by 3.9 eV. Sorted afterwards, those with a face that is said to be made neutral by a partly filled plane, or with a warning of a field, did no better than predicting no change, and those with a gap of over 6 eV were about 1.2 eV off. The work and the dipole are unchecked. About a fifth of the library was added after this comparison: most of its magnets, ordered alloys and semimetals, every crystal of over 24 atoms, and those with Pr, Nd or a noble gas.", "properties": {"valence offset": {"bar": "missed, with a mean error in a change of 0.92 eV, against a bar of 0.35 and 1.76 for predicting no change", "least_change_taken_as_resolved": "0.95 eV"}, "conduction offset": {"bar": "missed, with a mean error in a change of 0.70 eV, against a bar of 0.35 and 1.42 for predicting no change", "least_change_taken_as_resolved": "0.95 eV"}}}, "no_result": "The band edges of bulk GeSb₄Te₇ couldn't be calculated, so no DFT was run on the interface. The electrons did not reach self-consistency.", "run_times": ["structure search with the learned potential PET-MAD and D3 (276 atoms): 434 s on 16 vCPUs (AMD EPYC).", "r²SCAN+rVV10 potentials and edges of a bulk crystal in our DFT code, 2 runs (6 to 12 atoms): 4 to 17 s each on 16 vCPUs (AMD EPYC).", "HSE06 band edges of a bulk crystal in our DFT code, 2 runs (6 to 12 atoms): 6 to 36 s each on 16 vCPUs (AMD EPYC).", "a step, with no result: 393 s on 16 vCPUs (AMD EPYC)."]}